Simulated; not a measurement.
{"property": "nucleation of a metal on a surface: a small cluster, flat against heaped", "metal": "Ta", "atoms": 5, "substrate": "bare ZrN(100)", "series": ["Ta clusters on bare ZrN(100), by the number of atoms", "Clusters of 5 atoms on bare ZrN(100), by the metal", "Clusters of 5 Ta atoms, by the substrate"], "slab": "The slab was cut from the bulk crystal, with 4 atomic layers. The lowest 2 are held at the bulk's places. Its cell has 104 atoms. ", "method": "Plane-wave PAW DFT, with a dipole correction, a 3×3 k-mesh and 0.15 eV of Gaussian smearing, from which the energies are extrapolated to none. r²SCAN+rVV10 (cutoff 510 eV) chose the structures. RPBE (510 eV) and PBEsol (510 eV) relaxed those again wherever they give a value, with no wider search. All are on r²SCAN+rVV10's lattice. In the DFT code each final energy had a search for lower electronic states with collinear spins, which doesn't try every magnetic order. There is no spin–orbit, zero-point or thermal term, and no vibrations were calculated. The free atom is in each method's lowest state, which needn't be the real atom's.", "search": "The learned potentials PET-MAD-S v1.6.0 and PET-OMat-S v1.0.0 (with D3) and a third one relaxed 470 random, grown and altered starts, and any that split or came within 4.3 Å of its periodic image was dropped. r²SCAN+rVV10 at 450 eV on a 2×2 k-mesh shifted off Γ began to relax 21 of their low structures, and went on with 4, of which 2 had the full settings. A potential also chose some of the relaxations' steps, but every structure here ends on DFT's own forces (at most 0.06 eV/Å, or 0.08 in the other relaxed methods).", "definitions": "A cluster is heaped if an atom sits on top of others, or stands over 1.2 Å above one and clearly further from the slab, so an upright one counts. Any other is called flat, and can be tilted, puckered or even three-dimensional. Either may be a saddle. One under which a bond of the slab has parted counts apart, as reacted. Reactions, alloying and defects weren't searched for. But for their difference, the energies are of the lower of flat and heaped, and a positive binding is a gain.", "known_errors": "This method missed our own marks against measurements. In r²SCAN+rVV10, dimers' binding on metals had a median error of 47% (0.09 eV; always guessing the measured median gives 34%), too strong in 6 of 14, with the right sign in 10 of 11 changes over 0.1 eV. Lone atoms' binding, nearly all on metals, had a median error of 26% (0.53 eV; always guessing the measured median gives 15%), too strong in 21 of 26, with the right sign in 48 of 62 changes over 0.1 eV. Whether the flat cluster of six is the lower gave the observed wetting in 50 of 59 pairs, and wrongly said 'wets' in 9 and 'does not wet' in 0, while guessing that metals alone are wetted gets 50. No nitride, silica or passivated face was among these. A search of twice the effort from another seed, on 25 random pairs of this sort, ended over 0.1 eV lower for 8 of 129 structures and as much higher for 1 (by at most 1.2 eV, or 11% of that one's binding against free atoms). It found 6 forms that the first hadn't, and missed 3. With a denser mesh (and a metal one layer thicker) or a wider sheet, the binding per atom of 12 clusters of four against free atoms moved by at most 0.09 eV (2%). Heaped less flat moved by at most 0.11 eV (10% of its mean size), but for one case whose new search missed the lowest heap, by 2.0 eV.", "doubts": ["Some of these results are doubtful; see the notes after them."], "energies_eV": {"heaped less flat, for the whole cluster (positive if flat is lower)": {"r²SCAN+rVV10": -0.11, "RPBE": -0.5, "PBEsol": -0.21}, "binding per atom, against lone adatoms": {"r²SCAN+rVV10": 1.72, "RPBE": 1.79, "PBEsol": 1.88}, "binding of the last atom, against a lone adatom": {"r²SCAN+rVV10": 1.62, "RPBE": 1.97, "PBEsol": 1.74}, "energy per atom over the bulk metal": {"r²SCAN+rVV10": 1.77, "RPBE": 1.7, "PBEsol": 1.76}, "binding per atom, against free atoms": {"r²SCAN+rVV10": 6.54, "RPBE": 5.77, "PBEsol": 7.17}, "binding against two clusters, of 3 and 2 atoms": {"r²SCAN+rVV10": 2.89, "RPBE": 3.12, "PBEsol": 3.01}}, "agreement_on_the_sign": {"heaped less flat, for the whole cluster (positive if flat is lower)": "all 3 methods agree", "binding per atom, against lone adatoms": "all 3 methods agree"}, "structures_in_r²SCAN+rVV10": {"surface_cell_ang": [[11.67, 0.0], [0.0, 11.67]], "flat": {"shape": "planar", "raised_atoms": 0, "distances_between_neighbours_ang": [2.6, 2.65, 2.68, 2.8, 2.82, 3.24], "each_atom's_nearest_in_the_slab_ang": ["N 2.03", "N 2.13", "N 2.14", "N 1.99", "N 2.05"], "heights_over_the_clean_slab's_highest_atom_but_H_ang": [1.86, 2.01, 2.02, 1.91, 1.92], "largest_move_of_a_slab_atom_but_H_ang": 0.22, "bader_charge_e": 0.17, "atoms'_Hirshfeld_moments_muB": [0.4, 0.6, 0.7, 0.6, 0.4], "moment_of_the_cell_muB": 3.4, "work_function_eV": 3.52, "binding_within_the_cluster_lifted_off_and_frozen_eV": 14.24, "binding_of_that_frozen_cluster_to_the_slab_eV": 18.33, "distance_to_its_periodic_image_ang": 5.1, "atoms_from_its_middle_ang": ["Ta -1.24 -0.54 -0.08", "Ta 0.64 1.36 0.06", "Ta 1.27 -1.82 0.08", "Ta -3.66 0.87 -0.04", "Ta 2.99 0.13 -0.02"], "nearest_slab_atoms_ang": ["N -3.92 1.04 -2.00", "N -1.28 -0.73 -2.11", "N 3.24 0.17 -2.05", "N 0.55 1.99 -1.97", "N 1.40 -2.51 -1.94", "Zr 0.97 -0.27 -2.14", "Zr -1.70 1.65 -1.98", "Zr -3.57 -1.28 -1.97", "Zr 2.82 2.48 -1.95", "Zr 3.71 -2.14 -1.95", "Zr -6.17 0.61 -1.87", "Zr -0.86 -3.06 -1.96", "Zr -4.41 3.35 -1.97"]}, "heaped": {"shape": "three-dimensional", "raised_atoms": 1, "distances_between_neighbours_ang": [2.62, 2.62, 2.63, 2.63, 2.63, 2.63, 2.93, 2.93, 3.29], "each_atom's_nearest_in_the_slab_ang": ["N 2.15", "N 2.06", "N 2.15", "Zr 4.25", "N 2.07"], "heights_over_the_clean_slab's_highest_atom_but_H_ang": [2.02, 1.97, 2.02, 4.06, 1.97], "largest_move_of_a_slab_atom_but_H_ang": 0.16, "bader_charge_e": 0.31, "atoms'_Hirshfeld_moments_muB": [0.1, 0.3, 0.1, 1.2, 0.3], "moment_of_the_cell_muB": 2.6, "work_function_eV": 3.25, "binding_within_the_cluster_lifted_off_and_frozen_eV": 20.49, "binding_of_that_frozen_cluster_to_the_slab_eV": 12.19, "distance_to_its_periodic_image_ang": 7.7, "atoms_from_its_middle_ang": ["Ta -0.32 1.61 -0.39", "Ta 2.01 0.41 -0.44", "Ta 0.32 -1.61 -0.39", "Ta 0.00 0.00 1.65", "Ta -2.01 -0.41 -0.44"], "nearest_slab_atoms_ang": ["N 2.28 0.46 -2.49", "N -2.28 -0.46 -2.48", "N 0.45 -2.26 -2.44", "N -0.45 2.26 -2.44", "Zr 0.00 0.00 -2.60", "Zr 1.86 2.79 -2.44", "Zr 2.79 -1.86 -2.44", "Zr -1.86 -2.79 -2.44", "Zr -2.79 1.86 -2.44", "Zr 4.53 0.92 -2.46", "Zr -4.53 -0.93 -2.46"]}}, "lone_adatom": {"binding_against_the_free_atom_eV": {"r²SCAN+rVV10": 4.81, "RPBE": 3.98, "PBEsol": 5.29}, "in_r²SCAN+rVV10": {"each_atom's_nearest_in_the_slab_ang": ["N 1.95"], "heights_over_the_clean_slab's_highest_atom_but_H_ang": [1.81], "largest_move_of_a_slab_atom_but_H_ang": 0.13, "bader_charge_e": -0.22, "atoms'_Hirshfeld_moments_muB": [0.0], "moment_of_the_cell_muB": 0.0, "work_function_eV": 2.49}}, "free_atom's_unpaired_electrons": {"r²SCAN+rVV10": 3.0, "RPBE": 3.0, "PBEsol": 3.0}, "bulk_metal_cohesive_energy_eV": {"r²SCAN+rVV10": 8.3, "RPBE": 7.48, "PBEsol": 8.93}, "clean_slab_in_r²SCAN+rVV10": {"work_function_eV": 2.29}, "other_runs": "Those of the lone adatom, the clean slab and the other references are in this pair's record of two atoms, and each smaller cluster's in its own.", "notes_on_the_results": {"doubts": ["The program questioned the state or energy of the heaped cluster of 4 in r²SCAN+rVV10 (density_in_vacuum), the heaped cluster of 4 in RPBE (density_in_vacuum), the heaped cluster of 4 in PBEsol (density_in_vacuum), the flat cluster in r²SCAN+rVV10 (unconfirmed_state), the flat cluster in RPBE (unconfirmed_state), the heaped cluster in r²SCAN+rVV10 (density_in_vacuum) and the heaped cluster in RPBE (density_in_vacuum)."]}, "run_times": ["relaxations with a learned potential, and not DFT, 5 runs (109 atoms): 1 to 14 s each on one shared H100.", "search for a cluster's structures on the learned potential PET-MAD-S v1.6.0 (109 atoms): 548 s on 8 vCPUs (AMD EPYC).", "search for a cluster's structures on the learned potential PET-OMat-S v1.0.0 (109 atoms): 220 s on 8 vCPUs (Intel Xeon).", "r²SCAN+rVV10 points of a first look at a cluster, in the DFT code, 10 runs (109 atoms): 115 to 276 s each on 8 vCPUs (AMD EPYC, AMD EPYC 9755, Intel Xeon).", "r²SCAN+rVV10 points of a first look at a cluster (first steps chosen on PET-MAD-S v1.6.0, corrected to them), in the DFT code, 5 runs (109 atoms): 139 to 808 s each on 8 vCPUs (AMD EPYC, AMD EPYC 9755, Intel Xeon).", "r²SCAN+rVV10 points of a first look at a cluster (first steps chosen on PET-OMat-S v1.0.0, corrected to them), in the DFT code, 6 runs (109 atoms): 141 to 423 s each on 8 vCPUs (AMD EPYC, AMD EPYC 9755, Intel Xeon).", "r²SCAN+rVV10 points that relax a cluster (first steps chosen on PET-OMat-S v1.0.0, corrected to them), in the DFT code, 2 runs (109 atoms): 389 to 1,137 s each on 8 vCPUs (AMD EPYC 9755).", "r²SCAN+rVV10 points that relax a cluster, in the DFT code (109 atoms): 102 s on 8 vCPUs (AMD EPYC 9755).", "r²SCAN+rVV10 points that relax a cluster, with the search for lower states (first steps chosen on PET-MAD-S v1.6.0, corrected to them), in the DFT code (109 atoms): 5,489 s on 32 vCPUs (AMD EPYC).", "r²SCAN+rVV10 points that relax a cluster, with the search for lower states (first steps chosen on PET-OMat-S v1.0.0, corrected to them), in the DFT code (109 atoms): 2,782 s on 32 vCPUs (AMD EPYC).", "RPBE points that relax a cluster, with the search for lower states (first steps chosen on PET-MAD-S v1.6.0, corrected to them), in the DFT code (109 atoms): 1,687 s on 32 vCPUs (Intel Xeon).", "PBEsol points that relax a cluster, with the search for lower states (first steps chosen on PET-MAD-S v1.6.0, corrected to them), in the DFT code (109 atoms): 936 s on 32 vCPUs (AMD EPYC).", "r²SCAN+rVV10 single points of a cluster lifted off its slab, with the search for lower states, in the DFT code, 2 runs (5 atoms): 188 to 1,180 s each on 8 vCPUs (AMD EPYC, Intel Xeon).", "RPBE points that relax a cluster, with the search for lower states (first steps chosen on PET-OMat-S v1.0.0, corrected to them), in the DFT code (109 atoms): 995 s on 32 vCPUs (AMD EPYC).", "PBEsol points that relax a cluster, with the search for lower states (first steps chosen on PET-OMat-S v1.0.0, corrected to them), in the DFT code (109 atoms): 853 s on 32 vCPUs (Intel Xeon)."]}